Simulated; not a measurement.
{"property": "the binding of an adsorbed atom to a step, and its effect on the step's energy", "crystal": "fcc Co", "terrace": "(111)", "step": "the B step (close-packed, with a triangular microfacet)", "guest": "F", "series": ["Adsorbed atoms at the B step (close-packed, with a triangular microfacet) on fcc Co(111), by the guest", "F adsorbed at steps, by the surface and its step"], "method": "Plane-wave PAW DFT in VASP 6.6.1, in r²SCAN+rVV10, PBEsol and RPBE, with the datasets F and Co (made for PBE), a cutoff of 400 eV and 0.3 eV of first-order Methfessel–Paxton smearing, from which the energies are extrapolated to none. In rVV10, b is 11.95. PBEsol relaxed the atoms, keeping their symmetry, until no force passed 0.019 eV/Å, with rough real-space projectors and 12 k-points in the whole zone. Each method's energy is a single point on that structure, stretched to the method's own bulk lattice, on 20 k-points in PBEsol and as dense a mesh in the others. The host began ferromagnetic, with collinear spins. The guest began with no moment. The guest's moment is that within its PAW sphere, and is positive along the magnetisation. There is no spin–orbit, zero-point or thermal term. No reconstruction was tried, though some real faces and edges have one. The slab is a (332) vicinal face of 81 atoms, about 5 layers thick with its lowest 39 atoms held, whose terraces are 11.3 Å wide. It has one guest in each 7.3 Å along the steps. All sites share that cell and k-mesh, and the single points have a dipole correction.", "definitions": "The guest was relaxed from 4 hollow, bridge and top sites in the terrace's middle, and from 7 at the step: the hollows beside its edge or its foot, which is the lower terrace's first bare row, and the edge's bridges and tops. Of those starts, 3 were stopped after at most 15 steps, while still moving and over 0.5 eV above the lowest at the same place. Starts that ended alike are listed once, and one that slid to a repeat of a terrace's site nearer to a step is left out, though it can lie lower. Up to three sites at each place, within 0.15 eV of its lowest, then had each method's single point. No vibrations were calculated, so some sites may be saddles. Sites under the surface, at kinks or in place of a host's atom weren't tried, and may lie lower. The binding is the lowest energy in the terrace's middle less the lowest at the step, so a positive one means that the guest gathers at steps. The ratio of occupancies is the Boltzmann factor of that alone, for dilute guests in equilibrium. The change in the step's energy is for moving one guest from the terraces to each 7.3 Å of step. Distances are PBEsol's, with the edge and the terrace's plane taken at the unrelaxed sites, and neighbours' coordinates are along the step, across it towards the lower terrace, and up from the terrace. A change in the work function is from the clean slab's, is converged only to about 0.04 eV, and is left out where a run's density hadn't settled enough for that.", "known_errors": "This method missed our check against 30 observations of whether a guest gathers at steps, which asked it to beat always guessing steps. The sign of r²SCAN+rVV10's binding was right in 27 of the 29 that it was run on, and PBEsol's and RPBE's in 28 of 30, exactly as many as by that guess. Every wrong sign was that of a binding within about 0.06 eV of zero, and r²SCAN+rVV10's for Fe in Pt compared unlike magnetic states. The test is weak: only two of the observed guests stay on terraces, several were seen as rows and not as single atoms, and it doesn't test the binding's size. Those counts are for our usual k-mesh. On a denser one, r²SCAN+rVV10's binding of S on Cu(100) goes from just under zero to 0.02 eV, which makes that sign wrong too. The cell's size is the largest numerical error that we found. In PBEsol tests of guests on Cu, Mo and Ru, terraces about 1.5 times as wide moved the binding by 0.01 to 0.12 eV, which is 5 to 40% of those over 0.1 eV. From five to seven layers, that of Cu in Mo ranged from 0.30 to 0.35 eV. From five to eight, that of In in Cu fell from 0.13 to 0.09 eV, though on a denser k-mesh only from 0.11 to 0.10. Denser meshes moved four guests' bindings by at most 0.02 eV (17%), but that of S on a thinner slab of Cu(100) from 0.03 to 0.06 eV. For 40 guests on Cu and Ag that we chose for their sensitivity to the mesh, one 1.4 times as dense each way as our usual one moved the bindings by a median of 0.03 eV and by at most 0.05 eV, and those over 0.1 eV by 4 to 30%. On Al, a mesh 1.7 times as dense each way as our usual one moved them by up to 0.05 eV, which took that of Ag from 0.25 to 0.20 eV (20%). Relaxing in each method moved those of In and O on Cu, which have no spin, by under 0.01 eV (5%). In r²SCAN+rVV10 it lowered that of Mo in Cu, whose moment differs between methods, by 0.03 eV (19%). Randomly moved starts found no lower site in four cases. For cobalt, r²SCAN+rVV10 may be unreliable. Unlike PBEsol, RPBE and the LDA, it puts the fcc crystal below the hcp one in our runs, and its energies of steps on fcc Co(100) are 53 to 71% above PBEsol's.", "binding_to_the_step_eV": {"r²SCAN+rVV10": 0.49, "PBEsol": 0.53, "RPBE": 0.56}, "agreement": "The methods agree on its sign, and their range is 14% of their mean.", "lowest_at_the_step": {"r²SCAN+rVV10": "site 3", "PBEsol": "site 3", "RPBE": "site 3"}, "check_of_the_k_mesh": "On the relaxations' mesh, which is about 1.5 times as coarse each way, PBEsol's binding changes by +5 meV (1%), and its energies relative to the terrace by up to 5 meV. The values' own mesh usually errs by much less.", "log10_of_the_ratio_of_the_best_step_site's_occupancy_to_the_best_terrace_site's": {"25 °C": {"r²SCAN+rVV10": 8.2, "PBEsol": 9.0, "RPBE": 9.5}, "200 °C": {"r²SCAN+rVV10": 5.2, "PBEsol": 5.7, "RPBE": 6.0}, "400 °C": {"r²SCAN+rVV10": 3.7, "PBEsol": 4.0, "RPBE": 4.2}}, "change_in_the_step's_energy_at_this_coverage_meV_per_ang": {"r²SCAN+rVV10": -66, "PBEsol": -73, "RPBE": -75}, "clean_step_energy_from_thicker_slabs_meV_per_ang": {"r²SCAN+rVV10": 178, "PBEsol": 191, "RPBE": 150}, "sites": [{"site": 1, "place": "on the terrace, in an hcp hollow", "nearest_atoms": "3 Co of the terrace at 2.03 Å", "above_the_terrace's_plane_ang": 1.43, "energy_relative_to_the_lowest_on_the_terrace_eV": {"r²SCAN+rVV10": 0.0, "PBEsol": 0.0, "RPBE": 0.0}, "moment_muB": {"r²SCAN+rVV10": 0.1, "PBEsol": 0.1, "RPBE": 0.1}, "neighbours_from_the_guest_ang": ["Co -1.27 -0.72 -1.41", "Co 0.00 1.46 -1.41", "Co 1.27 -0.72 -1.41", "Co 0.00 -2.86 -1.46", "Co 2.48 1.43 -1.49", "Co -2.48 1.43 -1.49"]}, {"site": 2, "place": "on the terrace, in an fcc hollow", "nearest_atoms": "3 Co of the terrace at 2.04 Å", "above_the_terrace's_plane_ang": 1.46, "energy_relative_to_the_lowest_on_the_terrace_eV": {"r²SCAN+rVV10": 0.17, "PBEsol": 0.05, "RPBE": 0.06}, "moment_muB": {"r²SCAN+rVV10": 0.1, "PBEsol": 0.1, "RPBE": 0.1}}, {"site": 3, "place": "at the step", "nearest_atoms": "2 Co of the edge at 1.91 Å", "beyond_the_edge_ang": 0.61, "above_the_edge_ang": 1.26, "energy_relative_to_the_lowest_on_the_terrace_eV": {"r²SCAN+rVV10": -0.49, "PBEsol": -0.53, "RPBE": -0.56}, "moment_muB": {"r²SCAN+rVV10": 0.1, "PBEsol": 0.1, "RPBE": 0.1}, "neighbours_from_the_guest_ang": ["Co 1.27 -0.64 -1.27", "Co -1.27 -0.64 -1.27", "Co 0.00 -2.77 -1.32", "Co 0.00 0.13 -3.24"]}, {"site": 4, "place": "at the step", "nearest_atoms": "1 Co of the edge at 1.75 Å", "beyond_the_edge_ang": 0.84, "above_the_edge_ang": 1.57, "energy_above_this_place's_lowest_in_the_relaxations_eV": {"PBEsol": 0.49}, "moment_muB": {"PBEsol": 0.1}}], "clean_slab_in_PBEsol": {"work_function_eV": 4.91, "atom_of_the_terrace": {"neighbours_within_2.9_ang": 9, "filled_d_states'_centre_relative_to_the_Fermi_level_eV": -2.08}, "atom_of_the_foot": {"neighbours_within_2.9_ang": 11, "filled_d_states'_centre_relative_to_the_Fermi_level_eV": -2.21}, "atom_of_the_edge": {"neighbours_within_2.9_ang": 7, "filled_d_states'_centre_relative_to_the_Fermi_level_eV": -2.0}}, "bulk_lattices_ang": {"r²SCAN+rVV10": {"a": 3.503}, "PBEsol": {"a": 3.462}, "RPBE": {"a": 3.552}}, "bulk_moments_muB": {"r²SCAN+rVV10": 1.88, "PBEsol": 1.62, "RPBE": 1.7}, "run_times": ["r²SCAN+rVV10 fit of a bulk lattice, in VASP (1 atoms): 258 s on 16 vCPUs (AMD EPYC).", "PBEsol fit of a bulk lattice, in VASP (1 atoms): 46 s on 16 vCPUs (Intel Xeon).", "RPBE fit of a bulk lattice, in VASP (1 atoms): 104 s on 16 vCPUs (AMD EPYC).", "PBEsol relaxation of a slab, in VASP, which ended unfinished, 2 runs (27 atoms): 2,250 to 3,512 s each on 16 vCPUs (AMD EPYC).", "PBEsol relaxation of a slab, in VASP (27 atoms): 654 s on 16 vCPUs (AMD EPYC).", "PBEsol relaxation of a slab, in VASP, 8 runs (82 atoms): 1,189 to 4,943 s each on 32 vCPUs (AMD EPYC, Intel Xeon).", "PBEsol relaxation of a slab, in VASP, which ended unfinished, 11 runs (82 atoms): 3,178 to 7,515 s each on 32 vCPUs (AMD EPYC, Intel Xeon).", "PBEsol single point of a slab, in VASP, 5 runs (81 to 82 atoms): 2,151 to 5,106 s each on 32 vCPUs (AMD EPYC).", "r²SCAN+rVV10 single point of a slab, in VASP, 3 runs (82 atoms): 4,219 to 7,208 s each on 32 vCPUs (AMD EPYC, Intel Xeon).", "RPBE single point of a slab, in VASP, 3 runs (82 atoms): 3,972 to 5,688 s each on 32 vCPUs (AMD EPYC)."]}